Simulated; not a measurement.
{"formula": "Cu5Ge2Te7", "space_group": "C2", "property": "Bader charges", "method": {"name": "r²SCAN+rVV10, with Bader's analysis of the density", "program": "our DFT code", "known_error": "In our tests on over 100 crystals, our DFT code's and VASP's mean charges of an element differed by 0.01 e in the median, and by about 0.3 e at most, in perchlorates, where our DFT code's match a calculation with all the electrons."}, "notes": ["Sites are numbered by element in the order of the structure's list, and are given only where an element's atoms differ by 0.05 e or more.", "A Bader charge is not an oxidation state: in a salt it's usually smaller, and in an alloy it also counts how the atoms share the space.", "Our own script averages the atoms' charges, and gives any maximum of the density on a bond between two like atoms of a non-metal or metalloid to those atoms.", "Electrons between the atoms, as in an electride, count as an atom's unless the density has a maximum there.", "The values leave out spin–orbit coupling."], "values": {"mean_charges_e": {"Cu": 0.2, "Ge": 0.4, "Te": -0.25}, "charges_of_unlike_sites_e": {"Te1": -0.21, "Te2": -0.26, "Te3": -0.26, "Te4": -0.26}, "mean_basin_volumes_Å3": {"Cu": 16.5, "Ge": 21.2, "Te": 34.1}}, "structure": {"cell": {"a": 13.227, "b": 5.932, "c": 9.366, "beta": 98.14}, "sites": [["Cu", "2a", 0, 0, 0], ["Cu", "4c", 0.1438, 0.0088, 0.4303], ["Cu", "4c", 0.2133, 0.5031, 0.1424], ["Ge", "4c", 0.0726, 0.4933, 0.7206], ["Te", "2b", 0, 0.766, 0.5], ["Te", "4c", 0.0766, 0.2427, 0.2117], ["Te", "4c", 0.1459, 0.76, 0.9344], ["Te", "4c", 0.2202, 0.2481, 0.6425]], "relaxed_in": "r²SCAN+rVV10", "starting_structure": "a guess, made by putting other elements into another crystal's structure, and relaxing or resizing it with learned potentials"}, "ground_state": {"method": "r²SCAN+rVV10", "program": "our DFT code", "energy_above_hull_meV_per_atom": 1, "magnetic_order": "none"}, "run_times": {"this_property": ["Our DFT code, r²SCAN+rVV10 single point with Bader charges (14 atoms, 240 k-points): 56 s on 16 vCPUs (AMD EPYC)."]}}